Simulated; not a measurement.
{"material": "P2₁2₁2₁ ZnO₂H₂(010) on P-3m1 HfSe₂(0001)", "family": "junctions of semiconductors and insulators", "design": {"substrate": "HfSe2", "film": "ZnO2H2", "fit": 1}, "method": "One abrupt interface between two stoichiometric slabs in vacuum, at 0 K, with the film strained to the substrate. Indices are on the axes of each space group's standard setting. Each crystal was relaxed beforehand in r²SCAN+rVV10 in VASP. The learned potential PET-MAD ranked its faces and endings, and with D3 chose the arrangement, and but for magnetic metals and some other magnets set the film's thinning and inner displacements and each slab's far face, which DFT holds as they are. r²SCAN+rVV10 in our DFT code (PAW, 480 eV, dipole correction) relaxed up to 6 Å on each side of the interface, and the same atoms of each slab alone, for up to three pairs of endings. The values are those of the pair with the highest work of separation less the cost of its two cuts, which is the potential's less what the bare slabs gain in DFT. Band edges are those of the unstrained bulk crystals in HSE06, plus any spin–orbit shift from r²SCAN in VASP, lined up by the atoms' potentials in each slab's middle, and followed to the interface along any field there.", "check_against_measurements": {"summary": "The valence offsets were compared with published measurements on 103 pairs, whatever face was measured, and the conduction offsets on 40, many of them derived from measured gaps. They were 0.91 and 0.93 eV off (root mean square). Half of the valence offsets were within 0.38 eV, but 19 missed by over 1 eV, and the worst by 3.9 eV. Sorted afterwards, those with a face that is said to be made neutral by a partly filled plane, or with a warning of a field, did no better than predicting no change, and those with a gap of over 6 eV were about 1.2 eV off. The work and the dipole are unchecked. About a fifth of the library was added after this comparison: most of its magnets, ordered alloys and semimetals, every crystal of over 24 atoms, and those with Pr, Nd or a noble gas.", "properties": {"valence offset": {"bar": "missed, with a mean error in a change of 0.92 eV, against a bar of 0.35 and 1.76 for predicting no change", "least_change_taken_as_resolved": "0.95 eV"}, "conduction offset": {"bar": "missed, with a mean error in a change of 0.70 eV, against a bar of 0.35 and 1.42 for predicting no change", "least_change_taken_as_resolved": "0.95 eV"}}}, "warnings": ["Nothing tests how far the two crystals would react in time, or whether this interface could be grown. Other faces, endings or oxygen contents can give very different values."], "substrate": {"formula": "HfSe2", "space_group": "P-3m1", "lattice_lengths_A": [3.755, 3.755, 6.19], "face": "(0001)", "cells_in_the_ending": 1, "outer_planes_before_relaxing": "Se, Hf at 1.6 Å", "on_the_relaxed_bare_face": "each element's outermost atom lies at a depth of 0.0 Å for Se and 1.5 Å for Hf", "hse06_gap_eV": 1.0, "r2scan_rvv10_gap_without_spin_orbit_coupling_eV": 0.78, "spin_orbit_coupling_included": true, "bare_ionisation_energy_eV": 5.86, "bare_electron_affinity_eV": 4.87}, "film": {"formula": "ZnO2H2", "space_group": "P2_12_12_1", "lattice_lengths_A": [4.765, 5.058, 8.44], "face": "(010)", "cells_in_the_ending": 1, "outer_planes_before_relaxing": "ZnOH₂, O at 0.4 Å, ZnOH₂ at 1.1 Å, O at 1.4 Å", "on_the_relaxed_bare_face": "each element's outermost atom lies at a depth of 0.0 Å for O, 0.0 Å for H and 0.6 Å for Zn", "note": "The lattice lengths are the unstrained crystal's, and the bare levels the strained film's.", "hse06_gap_eV": 4.92, "r2scan_rvv10_gap_without_spin_orbit_coupling_eV": 3.35, "spin_orbit_coupling_included": true, "bare_ionisation_energy_eV": 8.05, "bare_electron_affinity_eV": 3.13}, "fit": "2 cells of ZnO₂H₂(010) on 7 of HfSe₂(0001), with [10-1] along [5-4-10], in 85.5 Å² and 244 atoms; the film is strained by +4.2% and +1.9% in the plane and −2.7% along its normal", "values": {"valence_offset_eV": -1.51, "conduction_offset_eV": 2.41, "work_of_separation_J_per_m2": 0.3, "shortest_distance_across_A": 2.66, "interface_dipole_eV": 0.68, "alignment": "straddling (type I), with the lower conduction edge in HfSe₂ and the higher valence edge in HfSe₂"}, "standard_errors": {}, "definitions": {"valence_offset_eV": "The film's valence edge less the substrate's.", "conduction_offset_eV": "The film's conduction edge less the substrate's.", "work_of_separation_J_per_m2": "The energy to part the interface into two relaxed slabs, with the film still strained.", "shortest_distance_across_A": "The shortest distance between an atom of the substrate and one of the film.", "interface_dipole_eV": "How far joining raises the film's levels against the substrate's, from where a common vacuum level puts them."}, "search": ["the learned potential PET-MAD, with D3's dispersion, relaxed 32 placings, and has a work of separation of 0.35 J/m² for this one", "HfSe₂ ends, before relaxing and in one cell of its face, in Se, Hf at 1.6 Å", "ZnO₂H₂ ends, before relaxing and in one cell of its face, in ZnOH₂, O at 0.4 Å, ZnOH₂ at 1.1 Å, O at 1.4 Å", "ZnO₂H₂ is chiral, and the search may have laid it in either hand"], "other_endings": [], "bonding": "shortest distance across 2.66 Å (H–Se, the film's atom first); contacts within 1.17 times their covalent radii and 0.7 Å of both atoms' shortest: Zn–Se 2.3 per nm² at 2.78–2.80 Å", "structure": {"cell_A": [[-1.877, 9.755, 0.0], [-7.51, -6.503, 0.0], [0.0, 0.0, 56.0]], "symbols": "Se Hf Se Se Hf Se Se Hf Se Se Hf Se Se Hf Se Se Hf Se Se Hf Se Se Hf Se Se Hf Se Se Hf Se Se Hf Se Se Hf Se Se Hf Se Se Hf Se Se Hf Se Se Hf Se Se Hf Se Se Hf Se Se Hf Se Se Hf Se Se Hf Se Se Hf Se Se Hf Se Se Hf Se Se Hf Se Se Hf Se Se Hf Se Se Hf Se O H Zn H O O H Zn H O O H Zn H O O H Zn H O O H Zn H O O H Zn H O O H Zn H O O H Zn H O O H Zn H O O H Zn H O O H Zn H O O H Zn H O O H Zn H O O H Zn H O O H Zn H O O H Zn H O O H Zn H O O H Zn H O O H Zn H O O H Zn H O O H Zn H O O H Zn H O O H Zn H O O H Zn H O O H Zn H O O H Zn H O O H Zn H O O H Zn H O O H Zn H O O H Zn H O O H Zn H O O H Zn H O", "substrate_atoms": 84, "positions_from_the_learned_potential_A": [[-3.76, -2.17, 6.69], [-5.64, -3.26, 8.25], [-5.63, -1.08, 9.8], [-3.75, -2.17, 12.91], [-5.63, -3.25, 14.46], [-5.63, -1.08, 16.02], [-3.75, -2.17, 19.1], [-5.63, -3.25, 20.65], [-5.63, -1.08, 22.21], [-3.73, -2.13, 25.32], [-5.67, -3.18, 26.8], [-5.66, -1.05, 28.37], [-5.63, 1.08, 6.69], [-7.51, -0.01, 8.25], [-7.51, 2.17, 9.8], [-5.63, 1.08, 12.91], [-7.51, -0.0, 14.46], [-7.51, 2.17, 16.02], [-5.63, 1.08, 19.1], [-7.51, -0.0, 20.65], [-7.51, 2.17, 22.21], [-5.64, 1.1, 25.3], [-7.53, 0.01, 26.85], [-7.51, 2.2, 28.41], [-1.88, 1.08, 6.69], [-3.76, -0.01, 8.25], [-3.76, 2.17, 9.8], [-1.88, 1.08, 12.91], [-3.75, -0.0, 14.46], [-3.75, 2.17, 16.02], [-1.88, 1.08, 19.1], [-3.75, -0.0, 20.65], [-3.75, 2.17, 22.21], [-1.89, 1.1, 25.32], [-3.79, 0.04, 26.89], [-3.77, 2.2, 28.42], [-3.76, 4.33, 6.69], [-5.64, 3.25, 8.25], [-5.63, 5.42, 9.8], [-3.75, 4.34, 12.91], [-5.63, 3.25, 14.46], [-5.63, 5.42, 16.02], [-3.75, 4.34, 19.1], [-5.63, 3.25, 20.65], [-5.63, 5.42, 22.21], [-3.76, 4.37, 25.32], [-5.62, 3.24, 26.84], [-5.69, 5.44, 28.42], [-7.51, 4.33, 6.69], [-1.88, 9.75, 8.25], [-7.51, -4.33, 9.8], [-7.51, 4.34, 12.91], [0.0, 0.0, 14.46], [-7.51, -4.34, 16.02], [-7.51, 4.34, 19.1], [0.0, 0.0, 20.65], [-7.51, -4.34, 22.21], [-7.5, 4.36, 25.29], [-7.49, -6.44, 26.84], [-7.49, -4.3, 28.39], [-7.51, -2.17, 6.69], [-1.88, 3.25, 8.25], [-1.88, 5.42, 9.8], [-7.51, -2.17, 12.91], [-1.88, 3.25, 14.46], [-1.88, 5.42, 16.02], [-7.51, -2.17, 19.1], [-1.88, 3.25, 20.65], [-1.88, 5.42, 22.21], [-7.56, -2.14, 25.28], [-1.89, 3.26, 26.89], [-1.87, 5.44, 28.44], [-1.88, 7.59, 6.69], [-3.76, 6.5, 8.25], [-1.88, -1.08, 9.8], [-1.88, 7.59, 12.91], [-3.75, 6.5, 14.46], [-1.88, -1.08, 16.02], [-1.88, 7.59, 19.1], [-3.75, 6.5, 20.65], [-1.88, -1.08, 22.21], [-1.9, 7.62, 25.31], [-3.73, 6.5, 26.87], [-1.86, -1.07, 28.44], [-3.23, 5.19, 49.31], [-6.9, 2.97, 49.28], [-1.58, 4.61, 48.75], [-4.58, -1.01, 49.11], [-6.51, 4.42, 49.07], [-5.03, -0.51, 48.42], [-7.13, 4.73, 48.39], [-4.78, 4.55, 48.36], [-6.93, -0.77, 48.26], [-7.87, -0.65, 48.03], [-6.22, -4.86, 46.75], [-4.41, 7.17, 46.7], [-4.24, -0.9, 46.63], [-7.97, -1.62, 46.51], [-4.89, 5.47, 46.58], [-7.95, -2.35, 45.85], [-4.21, 5.22, 45.92], [-6.62, 5.63, 45.7], [-6.19, -2.18, 45.65], [-5.21, -2.21, 45.56], [-3.25, 5.19, 44.35], [-6.91, 2.91, 44.24], [-1.42, 4.51, 44.2], [-5.13, -1.21, 44.1], [-6.46, 4.6, 44.05], [-5.27, -0.53, 43.39], [-7.11, 4.82, 43.34], [-4.68, 4.45, 43.21], [-7.0, -0.72, 43.17], [-7.98, -0.69, 43.05], [-6.21, -4.83, 41.91], [-4.42, 7.21, 41.8], [-4.28, -0.9, 41.75], [-8.09, -1.68, 41.64], [-4.87, 5.51, 41.58], [-7.96, -2.35, 40.94], [-4.21, 5.29, 40.88], [-4.77, -4.1, 40.75], [-6.2, -2.18, 40.72], [-5.22, -2.21, 40.6], [-3.25, 5.19, 39.43], [-6.91, 2.91, 39.32], [-1.42, 4.51, 39.28], [-5.13, -1.21, 39.18], [-6.46, 4.6, 39.12], [-5.27, -0.53, 38.47], [-7.11, 4.82, 38.41], [-4.68, 4.45, 38.29], [-7.0, -0.72, 38.24], [-7.98, -0.69, 38.13], [-6.21, -4.83, 36.99], [-4.42, 7.21, 36.88], [-4.28, -0.9, 36.83], [-8.09, -1.68, 36.72], [-4.87, 5.51, 36.66], [-7.96, -2.35, 36.01], [-4.21, 5.29, 35.96], [-4.77, -4.1, 35.83], [-6.2, -2.18, 35.8], [-5.22, -2.21, 35.72], [-3.22, 5.22, 34.51], [-6.91, 2.94, 34.34], [-1.4, 4.47, 34.33], [-5.14, -1.24, 34.21], [-6.44, 4.67, 34.16], [-5.27, -0.54, 33.54], [-7.1, 4.83, 33.45], [-4.64, 4.43, 33.41], [-7.01, -0.74, 33.35], [-7.99, -0.67, 33.29], [-6.13, -5.01, 31.85], [-4.4, 7.08, 31.85], [-4.29, -0.86, 31.84], [-7.95, -1.68, 31.66], [-4.78, 5.26, 31.64], [-7.69, -2.36, 31.02], [-4.19, 4.85, 30.99], [-6.56, 5.64, 30.94], [-6.18, -2.26, 30.98], [-5.16, -2.32, 30.98], [-6.99, 1.94, 49.31], [-3.14, 6.22, 49.28], [-5.34, 1.36, 48.75], [-0.82, 2.25, 49.11], [-2.75, 7.67, 49.07], [-1.28, 2.74, 48.42], [-3.38, 7.98, 48.39], [-8.53, 1.3, 48.36], [-3.18, 2.48, 48.26], [-4.11, 2.6, 48.03], [-2.46, -1.6, 46.75], [-8.17, 3.92, 46.7], [-0.48, 2.35, 46.63], [-4.21, 1.63, 46.51], [-8.64, 2.22, 46.58], [-4.2, 0.9, 45.85], [-7.96, 1.97, 45.92], [-2.86, 8.88, 45.7], [-2.43, 1.07, 45.65], [-1.45, 1.04, 45.56], [-7.0, 1.93, 44.35], [-3.16, 6.16, 44.24], [-5.17, 1.26, 44.2], [-1.37, 2.05, 44.1], [-2.71, 7.85, 44.05], [-1.51, 2.72, 43.39], [-3.35, 8.08, 43.34], [-8.44, 1.2, 43.21], [-3.25, 2.53, 43.17], [-4.23, 2.56, 43.05], [-2.45, -1.58, 41.91], [-8.17, 3.96, 41.8], [-0.53, 2.35, 41.75], [-4.34, 1.57, 41.64], [-8.62, 2.25, 41.58], [-4.2, 0.9, 40.94], [-7.97, 2.04, 40.88], [-1.02, -0.85, 40.75], [-2.45, 1.07, 40.72], [-1.47, 1.05, 40.6], [-7.0, 1.93, 39.43], [-3.16, 6.16, 39.32], [-5.17, 1.26, 39.28], [-1.37, 2.05, 39.18], [-2.71, 7.85, 39.12], [-1.51, 2.72, 38.47], [-3.35, 8.08, 38.41], [-8.44, 1.2, 38.29], [-3.25, 2.53, 38.24], [-4.23, 2.56, 38.13], [-2.45, -1.58, 36.99], [-8.17, 3.96, 36.88], [-0.53, 2.35, 36.83], [-4.34, 1.57, 36.72], [-8.62, 2.25, 36.66], [-4.2, 0.9, 36.01], [-7.97, 2.04, 35.96], [-1.02, -0.85, 35.83], [-2.45, 1.07, 35.8], [-1.46, 1.04, 35.72], [-7.02, 1.97, 34.45], [-3.11, 6.19, 34.39], [-5.2, 1.22, 34.36], [-1.32, 2.02, 34.16], [-2.7, 7.91, 34.18], [-1.42, 2.72, 33.5], [-3.39, 8.06, 33.5], [-8.45, 1.19, 33.34], [-3.24, 2.47, 33.38], [-4.22, 2.57, 33.34], [-2.45, -1.73, 32.05], [-8.13, 3.8, 31.67], [-7.97, -4.07, 31.77], [-4.28, 1.53, 31.71], [-8.73, 1.99, 31.55], [-4.02, 0.84, 31.08], [-8.19, 1.58, 30.86], [-1.15, -0.79, 30.99], [-2.48, 1.1, 30.99], [-1.47, 1.04, 30.94]], "relaxed_positions_A": [[-3.76, -2.17, 6.69], [-5.64, -3.26, 8.25], [-5.63, -1.08, 9.8], [-3.75, -2.17, 12.91], [-5.63, -3.25, 14.46], [-5.63, -1.08, 16.02], [-3.75, -2.17, 19.1], [-5.63, -3.25, 20.65], [-5.63, -1.08, 22.21], [-3.74, -2.13, 25.31], [-5.67, -3.18, 26.81], [-5.65, -1.05, 28.38], [-5.63, 1.08, 6.69], [-7.51, -0.01, 8.25], [-7.51, 2.17, 9.8], [-5.63, 1.08, 12.91], [-7.51, 0.0, 14.46], [-7.51, 2.17, 16.02], [-5.63, 1.08, 19.1], [-7.51, 0.0, 20.65], [-7.51, 2.17, 22.21], [-5.64, 1.12, 25.29], [-7.52, 0.02, 26.85], [-7.51, 2.21, 28.4], [-1.88, 1.08, 6.69], [-3.76, -0.01, 8.25], [-3.76, 2.17, 9.8], [-1.88, 1.08, 12.91], [-3.75, 0.0, 14.46], [-3.75, 2.17, 16.02], [-1.88, 1.08, 19.1], [-3.75, 0.0, 20.65], [-3.75, 2.17, 22.21], [-1.9, 1.11, 25.31], [-3.79, 0.05, 26.87], [-3.77, 2.2, 28.41], [-3.76, 4.33, 6.69], [-5.64, 3.25, 8.25], [-5.63, 5.42, 9.8], [-3.75, 4.34, 12.91], [-5.63, 3.25, 14.46], [-5.63, 5.42, 16.02], [-3.75, 4.34, 19.1], [-5.63, 3.25, 20.65], [-5.63, 5.42, 22.21], [-3.76, 4.38, 25.3], [-5.62, 3.26, 26.84], [-5.67, 5.45, 28.41], [-7.51, 4.33, 6.69], [-1.88, 9.75, 8.25], [-7.51, -4.33, 9.8], [-7.51, 4.34, 12.91], [0.0, 0.0, 14.46], [-7.51, -4.34, 16.02], [-7.51, 4.34, 19.1], [0.0, 0.0, 20.65], [-7.51, -4.34, 22.21], [-7.5, 4.37, 25.28], [-7.5, -6.44, 26.83], [-7.5, -4.3, 28.39], [-7.51, -2.17, 6.69], [-1.88, 3.25, 8.25], [-1.88, 5.42, 9.8], [-7.51, -2.17, 12.91], [-1.88, 3.25, 14.46], [-1.88, 5.42, 16.02], [-7.51, -2.17, 19.1], [-1.88, 3.25, 20.65], [-1.88, 5.42, 22.21], [-7.55, -2.13, 25.28], [-1.89, 3.27, 26.88], [-1.88, 5.45, 28.43], [-1.88, 7.59, 6.69], [-3.76, 6.5, 8.25], [-1.88, -1.08, 9.8], [-1.88, 7.59, 12.91], [-3.75, 6.5, 14.46], [-1.88, -1.08, 16.02], [-1.88, 7.59, 19.1], [-3.75, 6.5, 20.65], [-1.88, -1.08, 22.21], [-1.89, 7.63, 25.29], [-3.74, 6.53, 26.85], [-1.87, -1.06, 28.43], [-3.22, 5.19, 49.31], [-6.88, 2.97, 49.29], [-1.57, 4.61, 48.76], [-4.56, -1.01, 49.12], [-6.5, 4.41, 49.08], [-5.02, -0.51, 48.43], [-7.12, 4.73, 48.4], [-4.76, 4.55, 48.37], [-6.92, -0.77, 48.27], [-7.85, -0.65, 48.03], [-6.2, -4.86, 46.76], [-4.4, 7.17, 46.7], [-4.22, -0.9, 46.64], [-7.95, -1.62, 46.52], [-4.87, 5.47, 46.59], [-7.94, -2.35, 45.86], [-4.2, 5.22, 45.93], [-6.6, 5.63, 45.71], [-6.17, -2.18, 45.66], [-5.2, -2.21, 45.57], [-3.23, 5.19, 44.36], [-6.9, 2.9, 44.25], [-1.4, 4.51, 44.21], [-5.11, -1.21, 44.11], [-6.45, 4.6, 44.05], [-5.25, -0.53, 43.4], [-7.09, 4.82, 43.34], [-4.67, 4.45, 43.22], [-6.99, -0.72, 43.17], [-7.97, -0.69, 43.06], [-6.19, -4.83, 41.92], [-4.41, 7.21, 41.81], [-4.27, -0.9, 41.76], [-8.08, -1.68, 41.65], [-4.85, 5.51, 41.59], [-7.95, -2.35, 40.94], [-4.2, 5.29, 40.89], [-4.76, -4.1, 40.76], [-6.19, -2.18, 40.73], [-5.21, -2.21, 40.61], [-3.23, 5.19, 39.44], [-6.9, 2.9, 39.32], [-1.4, 4.51, 39.29], [-5.11, -1.21, 39.18], [-6.45, 4.6, 39.13], [-5.25, -0.53, 38.47], [-7.09, 4.82, 38.42], [-4.67, 4.45, 38.29], [-6.99, -0.72, 38.25], [-7.97, -0.69, 38.14], [-6.19, -4.83, 36.99], [-4.41, 7.21, 36.88], [-4.27, -0.9, 36.84], [-8.08, -1.68, 36.73], [-4.85, 5.51, 36.67], [-7.95, -2.35, 36.02], [-4.2, 5.29, 35.96], [-4.76, -4.1, 35.84], [-6.19, -2.18, 35.81], [-5.21, -2.21, 35.72], [-3.21, 5.2, 34.52], [-6.88, 2.93, 34.36], [-1.37, 4.47, 34.35], [-5.14, -1.25, 34.23], [-6.43, 4.66, 34.17], [-5.25, -0.55, 33.54], [-7.11, 4.8, 33.48], [-4.62, 4.41, 33.44], [-6.99, -0.75, 33.34], [-7.97, -0.69, 33.26], [-6.17, -5.02, 31.87], [-4.38, 7.07, 31.86], [-4.3, -0.86, 31.84], [-7.95, -1.68, 31.63], [-4.77, 5.26, 31.65], [-7.72, -2.37, 30.98], [-4.21, 4.82, 31.0], [-6.57, 5.64, 31.06], [-6.19, -2.27, 30.96], [-5.17, -2.32, 30.97], [-6.97, 1.94, 49.31], [-3.13, 6.22, 49.29], [-5.33, 1.36, 48.76], [-0.81, 2.25, 49.12], [-2.74, 7.67, 49.08], [-1.27, 2.74, 48.43], [-3.36, 7.98, 48.4], [-8.52, 1.3, 48.37], [-3.16, 2.48, 48.27], [-4.1, 2.6, 48.03], [-2.45, -1.6, 46.76], [-8.16, 3.92, 46.7], [-0.47, 2.35, 46.64], [-4.2, 1.63, 46.52], [-8.63, 2.22, 46.59], [-4.18, 0.9, 45.86], [-7.95, 1.96, 45.93], [-2.85, 8.88, 45.71], [-2.42, 1.07, 45.66], [-1.44, 1.04, 45.57], [-6.99, 1.93, 44.36], [-3.14, 6.16, 44.25], [-5.16, 1.26, 44.21], [-1.36, 2.05, 44.11], [-2.69, 7.85, 44.05], [-1.5, 2.72, 43.4], [-3.34, 8.08, 43.34], [-8.43, 1.2, 43.22], [-3.23, 2.53, 43.17], [-4.21, 2.56, 43.06], [-2.44, -1.58, 41.92], [-8.16, 3.96, 41.81], [-0.51, 2.35, 41.76], [-4.33, 1.57, 41.65], [-8.61, 2.25, 41.59], [-4.19, 0.9, 40.94], [-7.95, 2.04, 40.89], [-1.0, -0.85, 40.76], [-2.43, 1.07, 40.73], [-1.45, 1.05, 40.61], [-6.99, 1.93, 39.44], [-3.14, 6.16, 39.32], [-5.16, 1.26, 39.29], [-1.36, 2.05, 39.18], [-2.69, 7.85, 39.13], [-1.5, 2.72, 38.47], [-3.34, 8.08, 38.42], [-8.43, 1.2, 38.29], [-3.23, 2.53, 38.25], [-4.21, 2.56, 38.14], [-2.44, -1.58, 36.99], [-8.16, 3.96, 36.88], [-0.51, 2.35, 36.84], [-4.33, 1.57, 36.73], [-8.61, 2.25, 36.67], [-4.19, 0.9, 36.02], [-7.95, 2.04, 35.96], [-1.0, -0.85, 35.84], [-2.43, 1.07, 35.81], [-1.45, 1.04, 35.71], [-7.0, 1.96, 34.46], [-3.1, 6.17, 34.41], [-5.16, 1.21, 34.37], [-1.32, 2.01, 34.18], [-2.68, 7.89, 34.2], [-1.42, 2.71, 33.5], [-3.38, 8.03, 33.51], [-8.42, 1.17, 33.38], [-3.22, 2.47, 33.36], [-4.2, 2.54, 33.31], [-2.47, -1.73, 32.05], [-8.14, 3.78, 31.71], [-8.0, -4.07, 31.78], [-4.29, 1.53, 31.7], [-8.71, 1.99, 31.58], [-4.06, 0.84, 31.05], [-8.19, 1.57, 30.89], [-1.13, -0.76, 31.08], [-2.51, 1.09, 30.95], [-1.5, 1.05, 30.9]], "largest_force_eV_per_A": 0.059}, "run_times": ["structure search with the learned potential PET-MAD and D3 (244 atoms): 944 s on 16 vCPUs (AMD EPYC).", "r²SCAN+rVV10 potentials and edges of a bulk crystal in our DFT code, 2 runs (3 to 20 atoms): 3 to 7 s each on 16 vCPUs (AMD EPYC).", "HSE06 band edges of a bulk crystal in our DFT code, 2 runs (3 to 20 atoms): 6 to 19 s each on 16 vCPUs (AMD EPYC).", "r²SCAN+rVV10 relaxation of a slab in our DFT code, 3 runs (84 to 244 atoms): 80 to 1,489 s each on 16 vCPUs (Intel Xeon).", "r²SCAN+rVV10 single point of a slab in our DFT code (244 atoms): 563 s on 60 vCPUs (Intel Xeon).", "r²SCAN+rVV10 single point of a slab in our DFT code, 2 runs (84 to 160 atoms): 169 to 260 s each on 16 vCPUs (Intel Xeon)."]}